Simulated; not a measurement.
{"formula": "Fr5PaO5", "space_group": "C2/m", "property": "Bader charges", "method": {"name": "r²SCAN+rVV10, with Bader's analysis of the density", "program": "our DFT code", "known_error": "In our tests on over 100 crystals, our DFT code's and VASP's mean charges of an element differed by 0.01 e in the median, and by about 0.3 e at most, in perchlorates, where our DFT code's match a calculation with all the electrons."}, "notes": ["Sites are numbered by element in the order of the structure's list, and are given only where an element's atoms differ by 0.05 e or more.", "A Bader charge is not an oxidation state: in a salt it's usually smaller, and in an alloy it also counts how the atoms share the space.", "Our own script averages the atoms' charges, and gives any maximum of the density on a bond between two like atoms of a non-metal or metalloid to those atoms.", "The values leave out spin–orbit coupling.", "The remaining notes are on the crystal's structure and ground state.", "Nearly all the compounds of Fr from which the hull is built are copies of like elements' compounds, so a missing competing phase is likelier than usual.", "Few compounds of Pa have been made, so a missing competing phase is likelier than usual.", "Where empty 5f levels set the gap, that in r²SCAN+rVV10 can be far narrower than a hybrid functional's, and we haven't tested it against measurement.", "With spin–orbit coupling a gap in r²SCAN+rVV10 is usually too narrow, so it needn't be nearer the real one than the gap without."], "structure": {"cell": {"a": 13.644, "b": 5.449, "c": 8.295, "beta": 109.93}, "sites": [["Fr", "2a", 0, 0, 0], ["Fr", "4i", 0.3209, 0, 0.1865], ["Fr", "4i", 0.3329, 0, 0.6741], ["Pa", "2c", 0, 0, 0.5], ["O", "2d", 0, 0.5, 0.5], ["O", "4i", 0.1088, 0, 0.7497], ["O", "4i", 0.1225, 0, 0.3971]], "relaxed_in": "r²SCAN+rVV10", "starting_structure": "a guess, made by putting other elements into another crystal's structure, with its cell estimated from like compounds, by learned potentials and a fit to DFT's volumes"}, "values": {"mean_charges_e": {"Fr": 0.79, "Pa": 2.81, "O": -1.36}, "charges_of_unlike_sites_e": {"O1": -1.42, "O2": -1.34, "O3": -1.34}, "mean_basin_volumes_Å3": {"Fr": 37.6, "Pa": 17.5, "O": 16.9}}, "ground_state": {"method": "r²SCAN+rVV10", "program": "our DFT code", "energy_above_hull_meV_per_atom": 0, "magnetic_order": "none"}, "repeats": [{"of": "Bader's analysis", "report": ["The program critic2 divided VASP's r²SCAN+rVV10 density of our DFT code's structure among the atoms by Bader's method.", "Bader charges, in e, as each element's mean: Fr +0.79, Pa +2.80 and O −1.35.", "Where an element's atoms differ, their charges by site are: O1 −1.42, O2 −1.34 and O3 −1.34."]}], "run_times": {"this_property": ["Our DFT code, r²SCAN+rVV10 single point with Bader charges (11 atoms, 144 k-points): 30 s on 16 vCPUs (Intel Xeon)."]}}